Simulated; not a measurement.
{"property": "segregation of a dopant, solute or vacancy to a planar fault", "host": "Al", "host_structure": "fcc", "fault": "top of the slip by 1/6[1 1 -2] on (1 1 1)", "guest": "Mg on a site of Al", "series": ["Guests on sites of Al at the top of the slip by 1/6[1 1 -2] on (1 1 1) in fcc Al"], "definition": "A segregation energy is that of the cell with the guest at a site, less that with it at the reference, 10.4 Å from the fault's middle. A negative one means that the fault binds the guest. The crystal has slipped by 0.62 of the vector, where its energy is highest, so a negative one lowers the barrier to slip.", "method": "r²SCAN, with plane waves and PAW, in a fixed periodic cell of 120 sites, in which the faults lie 23 Å apart and the guest 9.8 Å from its images. The learned potential PET-MAD, which knows no charge, relaxed 15 starts, with the guest or its neighbours pushed off each site. r²SCAN relaxed every atom, from each ideal site, keeping each start's symmetry, with each atomic plane's centre held sideways. The plane waves faded out smoothly about a cutoff of 300 eV, with Gaussian smearing of 0.2 eV, and energies are taken to zero width. It was relaxed on 4×4×2 k-points, and its energy is on 10×10×3. The DFT code's search for lower electronic states ran on each final structure, on the coarser mesh, and included magnetic ones. PBEsol and RPBE repeated the main sites as single points on r²SCAN's structures, at 300 and 300 eV. The structures were scaled by 1.005 for PBEsol and 1.018 for RPBE, which brings the pure host to that functional's own volume. There is no spin–orbit coupling, and no vibration or temperature. Neighbours are listed out to 3.45 Å, or to 1.22 times the nearest one's distance if that is more.", "known_errors": "These segregation energies haven't been checked against measurements. Wider or longer cells, or denser k-meshes, moved the energies of ten substitutional solutes in nonmagnetic elemental metals by 0.005 eV (5%) on average, and at most by 0.02. Larger cells weren't tried in compounds. A search with three times the starts and no symmetry changed one of 13 cases drawn at random, none of them an interstitial, by over 0.01 eV. That was Ni in TiN, by 0.06, which can leave its site in several directions. A metal's expansion is an estimate, corrected by the finer mesh's stress and a guessed stiffness, and can differ by 0.05 Å from its relaxed structure's.", "segregation_energy_on_the_site_nearest_the_fault's_middle_eV": {"r2SCAN": -0.055, "PBEsol": -0.032, "RPBE": -0.033}, "agreement": "The methods agree on the sign. They span 0.023, or 57% of their mean size.", "sites": [{"height_ang": -1.19, "segregation_energy_eV": {"r2SCAN": -0.055, "PBEsol": -0.032, "RPBE": -0.033}, "r2SCAN": {"without_the_guest": {"neighbours_ang": "2 Al at 2.783, 6 Al at 2.825, 3 Al at 2.832, 1 Al at 3.283"}, "neighbours_ang": "2 Al at 2.815, 2 Al at 2.849, 4 Al at 2.871, 3 Al at 2.895, 1 Al at 3.224", "move_off_the_site_ang": 0.05, "segregation_on_the_coarser_mesh_eV": -0.066}}, {"height_ang": -3.51, "segregation_energy_eV": {"r2SCAN": -0.014, "PBEsol": -0.006, "RPBE": -0.005}, "r2SCAN": {"without_the_guest": {"neighbours_ang": "9 Al at 2.824, 3 Al at 2.832"}, "neighbours_ang": "6 Al at 2.854, 4 Al at 2.863, 2 Al at 2.867", "move_off_the_site_ang": 0.01, "segregation_on_the_coarser_mesh_eV": -0.032}}, {"height_ang": -5.82, "segregation_energy_eV": {"r2SCAN": 0.014}, "r2SCAN": {"without_the_guest": {"neighbours_ang": "12 Al at 2.825"}, "neighbours_ang": "6 Al at 2.853, 6 Al at 2.859", "move_off_the_site_ang": 0.0, "segregation_on_the_coarser_mesh_eV": -0.008}}, {"height_ang": -8.12, "segregation_energy_eV": {"r2SCAN": 0.002}, "r2SCAN": {"without_the_guest": {"neighbours_ang": "12 Al at 2.826"}, "neighbours_ang": "6 Al at 2.853, 6 Al at 2.859", "move_off_the_site_ang": 0.0, "segregation_on_the_coarser_mesh_eV": -0.003}}, {"height_ang": -10.43, "role": "the reference", "stands_at_eV": 0.0, "r2SCAN": {"without_the_guest": {"neighbours_ang": "12 Al at 2.826"}, "neighbours_ang": "6 Al at 2.853, 6 Al at 2.859", "move_off_the_site_ang": 0.0}}], "change_in_the_fault's_energy_for_each_percent_of_those_sites_mJ_per_m2": {"about": "It's an estimate for dilute guests spread at random, with no segregation. One part sums the energies on the 6 atomic planes of Al nearest the fault, and is uncertain by about 0.7, from the reference alone. The other is from the fault's own stress, as each per cent changes the lattice by +0.109%, taken as alike along all axes.", "r2SCAN": -2.6, "its_parts": {"from_the_sites": -2.5, "from_the_lattice": -0.1}}, "relaxation_volume_at_the_reference_from_the_cell's_pressure_r2SCAN_ang3": 5.2, "clean_fault_r2SCAN": {"energy_mJ_per_m2": 218, "expansion_along_the_normal_ang": 0.09, "volume_for_each_site_ang3": 16.02}, "perfect_crystal_r2SCAN": {"space_group": "Fm-3m (225)", "unstrained_cell_to_which_the_indices_refer": {"a_ang": 3.995, "b_ang": 3.995, "c_ang": 3.995, "alpha": 90.0, "beta": 90.0, "gamma": 90.0}, "bulk_modulus_at_fixed_shape_and_sites_GPa": 92}, "structures_r2SCAN": {"about": "The atoms are those nearest the guest, in Å from it, with z along the fault's normal.", "cell_ang": [[8.475, -4.893, 0.0], [0.0, 9.786, 0.0], [-0.537, 1.321, 23.177]], "at_a_height_of_-1.19_ang": ["Mg 0.000 0.000 0.000", "Al -0.553 1.355 2.405", "Al 0.897 -1.156 2.405", "Al 1.432 -2.462 -0.036", "Al -1.415 2.472 -0.036", "Al -1.443 -2.481 -0.057", "Al -2.870 -0.009 -0.057", "Al 1.431 2.489 -0.060", "Al 2.872 -0.005 -0.060", "Al 1.423 -0.820 -2.384", "Al 0.001 1.642 -2.384", "Al -1.423 -0.821 -2.386", "Al -1.932 -1.115 2.328", "Al 2.265 1.308 2.314", "Al 0.002 -3.255 -2.365", "Al -2.818 1.630 -2.366", "Al 2.821 1.629 -2.373", "Al -0.536 -3.572 2.345", "Al -3.362 1.323 2.345", "Al 3.707 -1.127 2.347", "Al 0.877 3.774 2.346", "Al -0.539 -0.311 4.682", "Al 2.298 -3.585 2.352", "Al -1.956 3.783 2.351", "Al 4.230 2.443 -0.065", "Al 0.001 -4.885 -0.049", "Al -4.229 2.444 -0.049", "Al 2.829 -3.261 -2.373", "Al -1.410 4.081 -2.374", "Al -2.830 -3.266 -2.382"], "at_the_reference": ["Mg 0.000 0.000 0.000", "Al 1.427 2.471 0.001", "Al 2.853 0.000 0.001", "Al -1.426 -2.471 0.001", "Al 1.426 -2.470 0.001", "Al -2.853 0.000 0.001", "Al -1.426 2.471 0.001", "Al -1.427 0.824 2.336", "Al 1.427 0.824 2.336", "Al 1.428 -0.824 -2.336", "Al 0.000 -1.648 2.336", "Al -1.427 -0.824 -2.336", "Al 0.000 1.649 -2.336", "Al -2.824 -1.631 2.314", "Al 0.000 -3.262 -2.314", "Al 2.824 -1.631 2.314", "Al -2.824 1.631 -2.314", "Al 0.000 3.262 2.313", "Al 2.825 1.631 -2.314", "Al -4.237 -2.446 0.001", "Al 0.000 -4.893 0.002", "Al -4.237 2.447 0.002", "Al 2.828 3.266 2.317", "Al 4.242 -0.816 -2.318", "Al -2.828 -3.265 -2.317", "Al -1.414 4.082 -2.318", "Al 1.414 -4.081 2.318", "Al 2.828 -3.265 -2.317", "Al -4.242 0.816 2.318", "Al -2.828 3.265 2.317"]}, "run_times": ["r²SCAN relaxation of the perfect crystal, in the DFT code (1 atoms): 9 s on 8 vCPUs (AMD EPYC).", "r²SCAN single points of the perfect crystal, in the DFT code (10 atoms): 59 s on 8 vCPUs (AMD EPYC).", "r²SCAN relaxations and single points along a slip, in the DFT code, 2 runs (10 atoms): 62 to 598 s each on 16 vCPUs (AMD EPYC).", "a search of a guest's sites and forms on the learned potential PET-MAD (120 atoms): 39 s on 16 vCPUs (Intel Xeon).", "r²SCAN runs of the wide cell without a guest, in the DFT code, 2 runs (120 atoms): 66 to 200 s each on 16 vCPUs (AMD EPYC).", "r²SCAN relaxation and single point of a guest at one site, in the DFT code, 5 runs (120 atoms): 317 to 405 s each on 16 vCPUs (AMD EPYC).", "PBEsol search for the perfect crystal's volume, in the DFT code (1 atoms): 4 s on 8 vCPUs (AMD EPYC).", "PBEsol single points on r²SCAN's structures, in the DFT code, 3 runs (120 atoms): 392 to 472 s each on 16 vCPUs (Intel Xeon, Intel Xeon 6975P-C).", "RPBE search for the perfect crystal's volume, in the DFT code (1 atoms): 5 s on 8 vCPUs (AMD EPYC).", "RPBE single points on r²SCAN's structures, in the DFT code, 3 runs (120 atoms): 477 to 614 s each on 16 vCPUs (Intel Xeon, Intel Xeon 6975P-C)."]}